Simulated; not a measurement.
{"formula": "MgSi", "space_group": "Pnma", "property": "Bader charges", "method": {"name": "r²SCAN, with Bader's analysis of the density", "program": "our DFT code", "known_error": "In our tests on over 100 crystals, our DFT code's and VASP's mean charges of an element differed by 0.01 e in the median, and by about 0.3 e at most, in perchlorates, where our DFT code's match a calculation with all the electrons."}, "notes": ["A Bader charge is not an oxidation state: in a salt it's usually smaller, and in an alloy it also counts how the atoms share the space.", "Our own script averages the atoms' charges, and gives any maximum of the density on a bond between two like atoms of a non-metal or metalloid to those atoms.", "Electrons between the atoms, as in an electride, count as an atom's unless the density has a maximum there."], "caution": "The crystal's structure or ground state is in some doubt; see the notes after the results.", "structure": {"cell": {"a": 8.037, "b": 3.606, "c": 5.207}, "sites": [["Mg", "4c", 0.1653, 0.25, 0.1102], ["Si", "4c", 0.0597, 0.25, 0.616]], "relaxed_in": "r²SCAN", "starting_structure": "a guess, made by putting other elements into another crystal's structure, and relaxing or resizing it with learned potentials"}, "values": {"mean_charges_e": {"Mg": 1.58, "Si": -1.58}, "mean_basin_volumes_Å3": {"Mg": 6.8, "Si": 30.9}}, "ground_state": {"method": "r²SCAN", "program": "our DFT code", "energy_above_hull_meV_per_atom": 116, "magnetic_order": "none"}, "notes_on_the_results": {"notes": ["The remaining notes are on the crystal's structure and ground state.", "Learned potentials relaxed some other structures of this formula and put them higher, and DFT didn't calculate them, so one may still be lower."]}, "run_times": {"this_property": ["Our DFT code, r²SCAN single point with Bader charges (8 atoms, 560 k-points): 16 s on 4 vCPUs (AMD EPYC)."]}}